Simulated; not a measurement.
{"formula": "Fr2TaOCl5", "space_group": "I4mm", "property": "relaxed structure and formation energy", "method": {"name": "r²SCAN+rVV10", "program": "dft", "known_error": "On compounds with a large volume per atom in our tests, it missed measured formation enthalpies by 0.06 eV per atom and volumes by 1.7% on average."}, "notes": ["A learned potential took the relaxation's first steps, and DFT finished it. No distortion of lower symmetry was looked for, except any that an order of spins or orbitals brings, so the crystal may be unstable against one.", "The values with spin–orbit coupling rest on a further run, with no atom moved. All the others leave it out.", "The hull is built from a list of measured and predicted phases of these elements, in the same method. Most of those were relaxed by a learned potential and then loosely by DFT, which in a few left the potential's cell as it was.", "A label such as Cl1 counts that element's sites, in the structure's order.", "Our list of phases has no other structure of this formula, so none was compared.", "Nearly all the compounds of Fr from which the hull is built are copies of like elements' compounds, so a missing competing phase is likelier than usual.", "Francium has no stable isotope, so this crystal is radioactive.", "The gap of a halide in r²SCAN+rVV10 is typically 25 to 35% too narrow, by our tests."], "values": {"formation_energy_eV_per_atom": -2.216, "energy_above_hull_meV_per_atom": 0, "band_gap_eV": 3.11, "gap_is_direct": false, "least_direct_gap_eV": 3.18, "density_g_per_cm3": 5.03, "volume_Å3_per_atom": 30.08, "magnetic_order": "none", "formation_energy_with_spin_orbit_eV_per_atom": -2.213, "band_gap_with_spin_orbit_eV": 3.03, "least_direct_gap_with_spin_orbit_eV": 3.12, "dimensions_of_bonding": 3, "is_polar": true, "nearest_neighbours_Å": {"Ta–O": 1.74, "Ta–Cl": 2.41, "Fr–Cl": 3.54}, "neighbours": {"Fr": "10 Cl (2 at 3.54 and 8 at 3.69 Å) and 2 O at 3.61 Å [FrCl₁₀O₂ cuboctahedron]", "Ta": "1 O at 1.74 Å and 5 Cl (4 at 2.41 and 1 at 2.64 Å) [TaOCl₅ octahedron, uneven bonds, angles 85 to 95°]", "O": "1 Ta at 1.74 Å and 4 Fr at 3.61 Å", "Cl1": "1 Ta at 2.64 Å and 4 Fr at 3.54 Å", "Cl2": "1 Ta at 2.41 Å and 4 Fr at 3.69 Å"}, "lowest_mixture_of_other_formulas": [{"formula": "FrTaCl6", "space_group": "C2/c", "share_of_atoms": 0.533, "formation_energy_eV_per_atom": -1.909, "structure_is_by_analogy": true}, {"formula": "FrCl", "space_group": "Pm-3m", "share_of_atoms": 0.311, "formation_energy_eV_per_atom": -2.266, "structure_is_by_analogy": true}, {"formula": "Ta2O5", "space_group": "C2/c", "share_of_atoms": 0.156, "formation_energy_eV_per_atom": -3.132, "structure_is_by_analogy": true}], "energy_above_that_mixture_meV_per_atom": -5}, "structure": {"cell": {"a": 7.059, "c": 10.868}, "sites": [["Fr", "4b", 0, 0.5, 0], ["Ta", "2a", 0, 0, 0.2298], ["O", "2a", 0, 0, 0.0697], ["Cl", "2a", 0, 0, 0.4729], ["Cl", "8c", 0.2403, 0.2403, 0.2504]], "relaxed_in": "r²SCAN+rVV10", "before_relaxation": {"source": "a guess, made by putting other elements into another crystal's structure, with its cell estimated from like compounds, by learned potentials and a fit to DFT's volumes", "space_group": "I4mm", "cell": {"a": 7.152, "c": 10.973}, "sites": [["Fr", "4b", 0, 0.5, 0], ["Ta", "2a", 0, 0, 0.229], ["O", "2a", 0, 0, 0.0678], ["Cl", "2a", 0, 0, 0.4728], ["Cl", "8c", 0.2401, 0.2401, 0.2487]]}}, "notes_on_the_results": {"notes": ["The formation energy is relative to bcc Fr (a calculated form, as the solid has never been made), bcc Ta, O₂ molecules and Cl₂ molecules.", "The relaxed crystal is itself among the listed phases, one built by analogy with a form of Cs₂TaOCl₅.", "No moments survive from a start with parallel spins.", "The band gap is indirect, from Γ to the zone-boundary point k = (0, 0, 1). The least direct gap lies at Γ. Here k is in the reciprocal axes of the conventional cell."]}, "run_times": {"relaxation_and_ground_state": ["The learned potential PET-MAD, first guess at the structure, which DFT may not use (9 atoms): 11 s on 4 vCPUs (AMD EPYC).", "r²SCAN+rVV10 single point, 3 runs (9 atoms): from 28 s (144 k-points) to 95 s (75 k-points, spin-polarised) on 4 vCPUs, summing to 2.7 min.", "r²SCAN+rVV10 relaxation (9 atoms, 75 k-points, 6 steps): 1.8 min on 4 vCPUs (AMD EPYC).", "r²SCAN+rVV10 single point with band energies, 2 runs (9 atoms, 75 k-points): 82 s (bands at 19 k-points) and 96 s (bands at 42 k-points) on 4 vCPUs (Intel Xeon).", "r²SCAN+rVV10+SOC single point with band energies (9 atoms, 3×3×3 k-mesh, bands at 9 k-points): 44 s on 16 vCPUs (Intel Xeon).", "Together these used 42 vCPU-minutes."]}}